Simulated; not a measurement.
{"formula": "Ta3W2Mo3", "space_group": "Immm", "property": "orbital make-up of the electronic states", "method": {"name": "r²SCAN, with Löwdin's projections of the states", "program": "our DFT code", "known_error": "In our tests on 61 crystals, our DFT code and VASP agreed within 0.05 eV on a centre and 1 point on a share nine times in ten, but another choice of orbitals often changes a share by 10 to 60% of itself, and typically moves a centre by 0.1 eV, or by 0.3 for an early metal's d and 0.7 for a metal's p."}, "notes": ["Our DFT code projects the states on free atoms' orbitals, made orthogonal by Löwdin's method, and our own script averages over energy, so counts and shares are approximate.", "A shell's centre is the mean energy of the middle 80% of its filled states, over all its element's atoms, and its marks are the means around their 10% and 90% points. Its count includes its share of the bonds, so a formally empty shell has one too.", "Energies are from the Fermi level, and states are counted down to −17 eV. A shell may have gaps between its marks, so its centre is a mean and needn't be a level. Weight in a distant band can pull a mark far out, and the centre too.", "Densities of states are of both spins, and are converged to about 5%, except beside narrow peaks and in dips. Those at the Fermi level are averaged over about 0.1 eV, so beside a steep edge they take in its tail.", "The rest of the states lies in shells that aren't named, such as most elements' outer s, or in no orbital, as between the atoms. Most metals' empty p shells aren't projected on, so their neighbours' counts and shares take in part of that weight.", "These states are calculated without spin–orbit coupling, which would split Ta 5d and W 5d."], "caution": "The crystal's structure or ground state is in some doubt; see the notes after the results.", "values": {"filled_shells": {"Ta 5d": {"electrons_per_atom": 3.9, "centre_eV": -2.22, "lower_mark_eV": -4.2, "upper_mark_eV": -0.7}, "W 5d": {"electrons_per_atom": 4.9, "centre_eV": -2.54, "lower_mark_eV": -4.6, "upper_mark_eV": -0.8}, "Mo 4d": {"electrons_per_atom": 5.3, "centre_eV": -2.15, "lower_mark_eV": -4.2, "upper_mark_eV": -0.6}}, "states_at_the_fermi_level_per_eV_per_atom": 0.44, "mean_states_per_eV_per_atom_in_ranges_from_the_fermi_level": {"−1.5 to 0 eV": 1.16, "−0.3 to 0 eV": 0.54, "0 to 0.3 eV": 0.38, "0 to 1.5 eV": 0.41}, "shares_at_the_fermi_level_percent": {"Mo 4d": 36, "Ta 5d": 24, "W 5d": 18, "the rest": 22}, "states_at_the_fermi_level_per_eV_per_atom_of_its_element": {"Ta 5d": 0.28, "W 5d": 0.31, "Mo 4d": 0.42}}, "structure": {"cell": {"a": 3.2, "b": 4.523, "c": 18.177}, "sites": [["Ta", "2a", 0, 0, 0], ["Ta", "4j", 0.5, 0, 0.3756], ["W", "4i", 0, 0, 0.2473], ["Mo", "2c", 0.5, 0.5, 0], ["Mo", "4j", 0.5, 0, 0.1281]], "relaxed_in": "r²SCAN", "starting_structure": "a guess, made by putting other elements into another crystal's structure, and relaxing or resizing it with learned potentials"}, "ground_state": {"method": "r²SCAN", "program": "our DFT code", "energy_above_hull_meV_per_atom": 0, "magnetic_order": "none"}, "notes_on_the_results": {"notes": ["Within 1.5 eV of the Fermi level the density of states, per eV and atom and averaged over about 0.1 eV, is highest (1.76) at −1.00 eV. It stays above half of that from −2.73 to −0.43 eV, which reaches beyond those 1.5 eV. Within 1.5 eV of the Fermi level it is lowest (0.31) at +0.60 eV.", "The remaining notes are on the crystal's structure and ground state.", "Learned potentials relaxed some other structures of this formula and put them higher, and DFT didn't calculate them, so one may still be lower."]}, "run_times": {"this_property": ["Our DFT code, r²SCAN single point with density of states (8 atoms, 11×11×11 k-mesh, 21×21×21 k-mesh for the density of states): 54 s on 16 vCPUs (AMD EPYC)."]}}